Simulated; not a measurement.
{"series": "Diffusion of the O interstitial, at charge 0, along grain boundaries of Al2O3 (corundum)", "what_changes": "the boundary", "about": "These values are gathered from the members' own records, and the series may have further members that aren't given here. A pair of members is compared in the methods that have both. The methods disagree on it if two put it in opposite orders, each by more than any stated margin, and it's otherwise too close to tell if one is within that margin. Signs are counted likewise. A percentage is null where the mean size is within the margin. Agreement between methods doesn't show that they're right.", "quantities": [{"quantity": "migration barrier in the easiest direction, in eV", "methods_and_checks": ["r²SCAN forms and saddles in the DFT code, from a learned potential's search, with the other methods as single points on those structures, scaled to their own lattices. They're at 0 K, with one defect in a small periodic cell. Each migration barrier counts from the lowest state in its own cell, so a boundary that binds the mover can have a higher one than the crystal and still carry more. A migration barrier leaves out the cost of forming the defect. A charged cell has no correction for its images. No antisites were sought. DD-PBE0 is a dielectric-dependent hybrid, whose share of exact exchange, 0.322, is one over r²SCAN's electronic permittivity of the host. This sort missed its lab check, of migration barriers in oxides. The mean error of r²SCAN was 2.69 eV for 6 measured activation energies, none in HfO₂ (75% of their size, with all of ours too low). Differences between movers in one oxide were off by 2.33 eV, or 166% of their measured size. A measured one can include the cost of forming the defect, which a migration barrier doesn't."], "members": [{"member": "(01-12) twin boundary", "r²SCAN": 0.59, "HSE06": 0.92, "DD-PBE0": 1.06, "PBEsol": 0.54}, {"member": "(10-14) twin boundary", "r²SCAN": 1.8, "HSE06": 2.27, "DD-PBE0": 2.43, "PBEsol": 1.53}], "agreement": {"margin": 0.05, "all methods": {"on_each_member's_sign": {"agree": 2, "disagree": 0}, "on_each_pair's_order": {"agree": 1, "disagree": 0}}, "HSE06 against r²SCAN": {"on_each_member's_sign": {"agree": 2, "disagree": 0}, "on_each_pair's_order": {"agree": 1, "disagree": 0}, "mean_difference": 0.4, "mean_absolute_difference_as_percent_of_the_mean_size": 33.5, "mean_absolute_difference_in_changes_between_members_as_percent_of_their_mean_size": 11.6}, "DD-PBE0 against r²SCAN": {"on_each_member's_sign": {"agree": 2, "disagree": 0}, "on_each_pair's_order": {"agree": 1, "disagree": 0}, "mean_difference": 0.55, "mean_absolute_difference_as_percent_of_the_mean_size": 46.0, "mean_absolute_difference_in_changes_between_members_as_percent_of_their_mean_size": 13.2}, "PBEsol against r²SCAN": {"on_each_member's_sign": {"agree": 2, "disagree": 0}, "on_each_pair's_order": {"agree": 1, "disagree": 0}, "mean_difference": -0.16, "mean_absolute_difference_as_percent_of_the_mean_size": 13.4, "mean_absolute_difference_in_changes_between_members_as_percent_of_their_mean_size": 18.2}}}, {"quantity": "segregation energy of the lowest state, in eV (negative where it's bound)", "methods_and_checks": ["r²SCAN forms and saddles in the DFT code, from a learned potential's search, with the other methods as single points on those structures, scaled to their own lattices. They're at 0 K, with one defect in a small periodic cell. Each migration barrier counts from the lowest state in its own cell, so a boundary that binds the mover can have a higher one than the crystal and still carry more. A migration barrier leaves out the cost of forming the defect. A charged cell has no correction for its images. No antisites were sought. DD-PBE0 is a dielectric-dependent hybrid, whose share of exact exchange, 0.322, is one over r²SCAN's electronic permittivity of the host. This sort missed its lab check, of migration barriers in oxides. The mean error of r²SCAN was 2.69 eV for 6 measured activation energies, none in HfO₂ (75% of their size, with all of ours too low). Differences between movers in one oxide were off by 2.33 eV, or 166% of their measured size. A measured one can include the cost of forming the defect, which a migration barrier doesn't."], "members": [{"member": "(01-12) twin boundary", "r²SCAN": -0.82, "HSE06": -0.81, "DD-PBE0": -0.82, "PBEsol": -0.76}, {"member": "(10-14) twin boundary", "r²SCAN": -2.12, "HSE06": -2.12, "DD-PBE0": -2.16, "PBEsol": -1.84}], "agreement": {"margin": 0.05, "all methods": {"on_each_member's_sign": {"agree": 2, "disagree": 0}, "on_each_pair's_order": {"agree": 1, "disagree": 0}}, "HSE06 against r²SCAN": {"on_each_member's_sign": {"agree": 2, "disagree": 0}, "on_each_pair's_order": {"agree": 1, "disagree": 0}, "mean_difference": 0.005, "mean_absolute_difference_as_percent_of_the_mean_size": 0.3, "mean_absolute_difference_in_changes_between_members_as_percent_of_their_mean_size": 0.8}, "DD-PBE0 against r²SCAN": {"on_each_member's_sign": {"agree": 2, "disagree": 0}, "on_each_pair's_order": {"agree": 1, "disagree": 0}, "mean_difference": -0.02, "mean_absolute_difference_as_percent_of_the_mean_size": 1.4, "mean_absolute_difference_in_changes_between_members_as_percent_of_their_mean_size": 3.1}, "PBEsol against r²SCAN": {"on_each_member's_sign": {"agree": 2, "disagree": 0}, "on_each_pair's_order": {"agree": 1, "disagree": 0}, "mean_difference": 0.17, "mean_absolute_difference_as_percent_of_the_mean_size": 11.6, "mean_absolute_difference_in_changes_between_members_as_percent_of_their_mean_size": 16.9}}}, {"quantity": "migration barrier in the easiest direction less the perfect crystal's, in eV", "methods_and_checks": ["r²SCAN forms and saddles in the DFT code, from a learned potential's search, with the other methods as single points on those structures, scaled to their own lattices. They're at 0 K, with one defect in a small periodic cell. Each migration barrier counts from the lowest state in its own cell, so a boundary that binds the mover can have a higher one than the crystal and still carry more. A migration barrier leaves out the cost of forming the defect. A charged cell has no correction for its images. No antisites were sought. DD-PBE0 is a dielectric-dependent hybrid, whose share of exact exchange, 0.322, is one over r²SCAN's electronic permittivity of the host. This sort missed its lab check, of migration barriers in oxides. The mean error of r²SCAN was 2.69 eV for 6 measured activation energies, none in HfO₂ (75% of their size, with all of ours too low). Differences between movers in one oxide were off by 2.33 eV, or 166% of their measured size. A measured one can include the cost of forming the defect, which a migration barrier doesn't."], "members": [{"member": "(01-12) twin boundary", "r²SCAN": -0.62, "HSE06": -0.57, "DD-PBE0": -0.6, "PBEsol": -0.56}, {"member": "(10-14) twin boundary", "r²SCAN": 0.59, "HSE06": 0.78, "DD-PBE0": 0.77, "PBEsol": 0.42}], "agreement": {"margin": 0.05, "all methods": {"on_each_member's_sign": {"agree": 2, "disagree": 0}, "on_each_pair's_order": {"agree": 1, "disagree": 0}}, "HSE06 against r²SCAN": {"on_each_member's_sign": {"agree": 2, "disagree": 0}, "on_each_pair's_order": {"agree": 1, "disagree": 0}, "mean_difference": 0.12, "mean_absolute_difference_as_percent_of_the_mean_size": 19.8, "mean_absolute_difference_in_changes_between_members_as_percent_of_their_mean_size": 11.6}, "DD-PBE0 against r²SCAN": {"on_each_member's_sign": {"agree": 2, "disagree": 0}, "on_each_pair's_order": {"agree": 1, "disagree": 0}, "mean_difference": 0.1, "mean_absolute_difference_as_percent_of_the_mean_size": 16.5, "mean_absolute_difference_in_changes_between_members_as_percent_of_their_mean_size": 13.2}, "PBEsol against r²SCAN": {"on_each_member's_sign": {"agree": 2, "disagree": 0}, "on_each_pair's_order": {"agree": 1, "disagree": 0}, "mean_difference": -0.055, "mean_absolute_difference_as_percent_of_the_mean_size": 19.0, "mean_absolute_difference_in_changes_between_members_as_percent_of_their_mean_size": 19.0}}}, {"quantity": "activation energy of that mover's dilute flux in the easiest direction less the perfect crystal's, in eV (with the segregation energy counted)", "methods_and_checks": ["r²SCAN forms and saddles in the DFT code, from a learned potential's search, with the other methods as single points on those structures, scaled to their own lattices. They're at 0 K, with one defect in a small periodic cell. Each migration barrier counts from the lowest state in its own cell, so a boundary that binds the mover can have a higher one than the crystal and still carry more. A migration barrier leaves out the cost of forming the defect. A charged cell has no correction for its images. No antisites were sought. DD-PBE0 is a dielectric-dependent hybrid, whose share of exact exchange, 0.322, is one over r²SCAN's electronic permittivity of the host. This sort missed its lab check, of migration barriers in oxides. The mean error of r²SCAN was 2.69 eV for 6 measured activation energies, none in HfO₂ (75% of their size, with all of ours too low). Differences between movers in one oxide were off by 2.33 eV, or 166% of their measured size. A measured one can include the cost of forming the defect, which a migration barrier doesn't."], "members": [{"member": "(01-12) twin boundary", "r²SCAN": -1.44, "HSE06": -1.38, "DD-PBE0": -1.42, "PBEsol": -1.32}, {"member": "(10-14) twin boundary", "r²SCAN": -1.53, "HSE06": -1.34, "DD-PBE0": -1.4, "PBEsol": -1.42}], "agreement": {"margin": 0.05, "all methods": {"on_each_member's_sign": {"agree": 2, "disagree": 0}, "on_each_pair's_order": {"agree": 0, "disagree": 0, "too_close_to_tell": 1}}, "HSE06 against r²SCAN": {"on_each_member's_sign": {"agree": 2, "disagree": 0}, "on_each_pair's_order": {"agree": 0, "disagree": 0, "too_close_to_tell": 1}, "mean_difference": 0.125, "mean_absolute_difference_as_percent_of_the_mean_size": 8.4, "mean_absolute_difference_in_changes_between_members_as_percent_of_their_mean_size": 144.4}, "DD-PBE0 against r²SCAN": {"on_each_member's_sign": {"agree": 2, "disagree": 0}, "on_each_pair's_order": {"agree": 0, "disagree": 0, "too_close_to_tell": 1}, "mean_difference": 0.075, "mean_absolute_difference_as_percent_of_the_mean_size": 5.1, "mean_absolute_difference_in_changes_between_members_as_percent_of_their_mean_size": 122.2}, "PBEsol against r²SCAN": {"on_each_member's_sign": {"agree": 2, "disagree": 0}, "on_each_pair's_order": {"agree": 1, "disagree": 0}, "mean_difference": 0.115, "mean_absolute_difference_as_percent_of_the_mean_size": 7.7, "mean_absolute_difference_in_changes_between_members_as_percent_of_their_mean_size": 11.1}}}]}